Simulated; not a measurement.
{"material": "Fd-3m La₂Zr₂O₇(110) on P2₁/m Bi₂In₄S₉(001)", "family": "junctions of semiconductors and insulators", "design": {"substrate": "Bi2In4S9", "film": "La2Zr2O7", "fit": 1}, "method": "One abrupt interface between two stoichiometric slabs in vacuum, at 0 K, with the film strained to the substrate. Indices are on the axes of each space group's standard setting. Each crystal was relaxed beforehand in r²SCAN+rVV10 in VASP. The learned potential PET-MAD ranked its faces and endings, and with D3 chose the arrangement, and but for magnetic metals and some other magnets set the film's thinning and inner displacements and each slab's far face, which DFT holds as they are. r²SCAN+rVV10 in our DFT code (PAW, 480 eV, dipole correction) relaxed up to 6 Å on each side of the interface, and the same atoms of each slab alone, for up to three pairs of endings. The values are those of the pair with the highest work of separation less the cost of its two cuts, which is the potential's less what the bare slabs gain in DFT. Band edges are those of the unstrained bulk crystals in HSE06, plus any spin–orbit shift from r²SCAN in VASP, lined up by the atoms' potentials in each slab's middle, and followed to the interface along any field there.", "check_against_measurements": {"summary": "The valence offsets were compared with published measurements on 103 pairs, whatever face was measured, and the conduction offsets on 40, many of them derived from measured gaps. They were 0.91 and 0.93 eV off (root mean square). Half of the valence offsets were within 0.38 eV, but 19 missed by over 1 eV, and the worst by 3.9 eV. Sorted afterwards, those with a face that is said to be made neutral by a partly filled plane, or with a warning of a field, did no better than predicting no change, and those with a gap of over 6 eV were about 1.2 eV off. The work and the dipole are unchecked. About a fifth of the library was added after this comparison: most of its magnets, ordered alloys and semimetals, every crystal of over 24 atoms, and those with Pr, Nd or a noble gas.", "properties": {"valence offset": {"bar": "missed, with a mean error in a change of 0.92 eV, against a bar of 0.35 and 1.76 for predicting no change", "least_change_taken_as_resolved": "0.95 eV"}, "conduction offset": {"bar": "missed, with a mean error in a change of 0.70 eV, against a bar of 0.35 and 1.42 for predicting no change", "least_change_taken_as_resolved": "0.95 eV"}}}, "warnings": ["Only those faces of Bi₂In₄S₉ that have small cells were tried, so it may have one of lower energy.", "Nothing tests how far the two crystals would react in time, or whether this interface could be grown. Other faces, endings or oxygen contents can give very different values."], "caution": "Some of these results are doubtful; see the notes after them.", "substrate": {"formula": "Bi2In4S9", "space_group": "P2_1/m", "lattice_lengths_A": [11.127, 3.925, 16.244], "face": "(001)", "cells_in_the_ending": 1, "outer_planes_before_relaxing": "S, BiS at 0.4 Å, In at 0.8 Å, S at 1.8 Å", "on_the_relaxed_bare_face": "each element's outermost atom lies at a depth of 0.0 Å for S, 0.9 Å for In and 1.4 Å for Bi", "hse06_gap_eV": 2.3, "r2scan_rvv10_gap_without_spin_orbit_coupling_eV": 2.06, "spin_orbit_coupling_included": true, "bare_ionisation_energy_eV": 6.45, "bare_electron_affinity_eV": 4.15}, "film": {"formula": "La2Zr2O7", "space_group": "Fd-3m", "lattice_lengths_A": [10.784, 10.784, 10.784], "face": "(110)", "cells_in_the_ending": 1, "outer_planes_before_relaxing": "O₂, LaZr at 0.3 Å, O₂ at 0.7 Å, La₂Zr₂O₆ at 2.2 Å (the cut goes through a plane of O₄, and leaves it partly filled, with O₂)", "on_the_relaxed_bare_face": "each element's outermost atom lies at a depth of 0.0 Å for O, 0.2 Å for La and 0.3 Å for Zr", "note": "The lattice lengths are the unstrained crystal's, and the bare levels the strained film's.", "hse06_gap_eV": 5.55, "r2scan_rvv10_gap_without_spin_orbit_coupling_eV": 4.49, "spin_orbit_coupling_included": true, "bare_ionisation_energy_eV": 6.64, "bare_electron_affinity_eV": 1.09}, "fit": "1 cell of La₂Zr₂O₇(110) on 2 of Bi₂In₄S₉(001), with [1-10] along [010], in 87.3 Å² and 230 atoms; the film is strained by +3.2% and +2.9% in the plane and −1.8% along its normal", "values": {"valence_offset_eV": -1.63, "conduction_offset_eV": 1.61, "work_of_separation_J_per_m2": 0.88, "shortest_distance_across_A": 2.09, "interface_dipole_eV": -1.44, "alignment": "straddling (type I), with the lower conduction edge in Bi₂In₄S₉ and the higher valence edge in Bi₂In₄S₉"}, "standard_errors": {}, "definitions": {"valence_offset_eV": "The film's valence edge less the substrate's.", "conduction_offset_eV": "The film's conduction edge less the substrate's.", "work_of_separation_J_per_m2": "The energy to part the interface into two relaxed slabs, with the film still strained.", "shortest_distance_across_A": "The shortest distance between an atom of the substrate and one of the film.", "interface_dipole_eV": "How far joining raises the film's levels against the substrate's, from where a common vacuum level puts them."}, "search": ["the learned potential PET-MAD, with D3's dispersion, relaxed 48 placings of 3 pairs of endings, and has a work of separation of 0.87 J/m² for this one", "Bi₂In₄S₉ ends, before relaxing and in one cell of its face, in S, BiS at 0.4 Å, In at 0.8 Å, S at 1.8 Å", "La₂Zr₂O₇ ends, before relaxing and in one cell of its face, in O₂, LaZr at 0.3 Å, O₂ at 0.7 Å, La₂Zr₂O₆ at 2.2 Å (the cut goes through a plane of O₄, and leaves it partly filled, with O₂)"], "other_endings": ["in the same DFT with Bi₂In₄S₉ ending in Bi, InS₂ at 0.3 Å, S at 0.7 Å, S at 2.6 Å, which ranks 0.07 J/m² behind: valence offset −1.59 eV, conduction offset +1.66 eV, dipole −1.24 eV and work of separation 0.84 J/m², with a bare ionisation energy of 6.29 eV for Bi₂In₄S₉ and O–In nearest across (its joined cell's furthest atom, of S, moved 0.71 Å)", "in the same DFT with Bi₂In₄S₉ ending in Bi, S at 0.3 Å, S at 2.6 Å, InS at 3.0 Å (the cut goes through a plane of InS₂, and leaves it partly filled, with S), which ranks 0.38 J/m² behind: valence offset −2.03 eV, conduction offset +1.22 eV, dipole −0.11 eV and work of separation 0.59 J/m², with a bare ionisation energy of 4.73 eV for Bi₂In₄S₉ and O–Bi nearest across (its joined cell's furthest atom, of Bi, moved 1.63 Å; less sure, for states deep in a bare slab's gap, a rearranged joined cell and a rearranged bare slab)"], "bonding": "shortest distance across 2.09 Å (O–In, the film's atom first); contacts within 1.17 times their covalent radii and 0.7 Å of both atoms' shortest: O–In 2.3 per nm² at 2.09 Å, Zr–S 1.1 per nm² at 2.80 Å, La–S 1.1 per nm² at 2.96 Å", "structure": {"cell_A": [[7.85, 0.0, 0.0], [0.0, 11.127, 0.0], [0.0, 0.0, 64.8]], "symbols": "S S Bi In S In S S S In Bi S S In S S In S S Bi In S S S In S In Bi S S S S Bi In S In S S S In Bi S S In S S In S S Bi In S S S In S In Bi S S S S Bi In S In S S S In Bi S S In S S In S S Bi In S S S In S In Bi S S S S Bi In S In S S S In Bi S S In S S In S S Bi In S S S In S In Bi S S O O La Zr O O La La Zr Zr O O O O O O O O O O La La Zr Zr O O O O La La Zr Zr O O O O O O O O O O La La Zr Zr O O O O La La Zr Zr O O O O O O O O O O La La Zr Zr O O O O La La Zr Zr O O O O O O O O O O La La Zr Zr O O O O La La Zr Zr O O O O O O O O La Zr O O", "substrate_atoms": 120, "positions_from_the_learned_potential_A": [[2.93, 2.21, 6.71], [0.99, 8.76, 7.22], [0.99, 0.07, 8.12], [0.97, 3.62, 7.59], [2.94, 5.41, 8.01], [2.95, 7.98, 8.82], [2.95, 10.5, 9.78], [0.98, 3.0, 10.07], [0.98, 7.21, 10.37], [2.94, 4.55, 10.45], [0.98, 10.96, 12.5], [2.94, 5.21, 12.83], [2.94, 1.67, 12.84], [0.98, 6.85, 12.87], [2.94, 8.85, 13.22], [0.98, 10.97, 15.09], [2.94, 1.84, 15.44], [0.98, 7.02, 15.46], [0.98, 3.49, 15.48], [2.94, 8.86, 15.81], [0.98, 4.77, 17.56], [2.94, 0.72, 17.68], [2.94, 6.06, 18.35], [0.98, 9.23, 19.2], [0.98, 0.73, 19.29], [0.98, 3.29, 19.68], [2.94, 4.76, 20.7], [2.94, 8.91, 21.01], [2.94, 0.43, 21.18], [0.98, 6.32, 21.52], [2.94, 3.59, 22.98], [0.98, 9.48, 23.32], [0.98, 1.0, 23.5], [0.98, 5.15, 23.8], [2.94, 6.63, 24.83], [2.94, 9.18, 25.22], [2.94, 0.69, 25.3], [0.98, 3.85, 26.15], [0.98, 9.19, 26.82], [2.94, 5.14, 26.94], [0.98, 1.05, 28.7], [2.94, 6.42, 29.03], [2.94, 2.89, 29.04], [0.98, 8.07, 29.07], [2.94, 10.07, 29.42], [0.98, 1.06, 31.28], [2.94, 3.06, 31.63], [0.98, 8.24, 31.66], [0.98, 4.71, 31.68], [2.94, 10.08, 32.01], [0.99, 5.47, 34.02], [2.99, 2.79, 34.16], [3.0, 6.88, 34.58], [0.99, 10.59, 34.58], [0.98, 1.88, 35.56], [0.98, 4.5, 36.44], [2.95, 6.32, 37.1], [2.94, 9.78, 36.27], [2.9, 1.06, 37.28], [0.99, 7.94, 37.76], [6.86, 2.21, 6.71], [4.91, 8.76, 7.22], [4.91, 0.07, 8.12], [4.9, 3.62, 7.59], [6.86, 5.41, 8.01], [6.87, 7.98, 8.82], [6.87, 10.5, 9.78], [4.9, 3.0, 10.07], [4.91, 7.21, 10.37], [6.87, 4.55, 10.45], [4.91, 10.96, 12.5], [6.87, 5.21, 12.83], [6.87, 1.67, 12.84], [4.91, 6.85, 12.87], [6.87, 8.85, 13.22], [4.91, 10.97, 15.09], [6.87, 1.84, 15.44], [4.91, 7.02, 15.46], [4.91, 3.49, 15.48], [6.87, 8.86, 15.81], [4.91, 4.77, 17.56], [6.87, 0.72, 17.68], [6.87, 6.06, 18.35], [4.91, 9.23, 19.2], [4.91, 0.73, 19.29], [4.91, 3.29, 19.68], [6.87, 4.76, 20.7], [6.87, 8.91, 21.01], [6.87, 0.43, 21.18], [4.91, 6.32, 21.52], [6.87, 3.59, 22.98], [4.91, 9.48, 23.32], [4.91, 1.0, 23.5], [4.91, 5.15, 23.8], [6.87, 6.63, 24.83], [6.87, 9.18, 25.22], [6.87, 0.69, 25.3], [4.91, 3.85, 26.15], [4.91, 9.19, 26.82], [6.87, 5.14, 26.94], [4.91, 1.05, 28.7], [6.87, 6.42, 29.03], [6.87, 2.89, 29.04], [4.91, 8.07, 29.07], [6.87, 10.07, 29.42], [4.91, 1.06, 31.28], [6.87, 3.06, 31.63], [4.91, 8.24, 31.66], [4.91, 4.71, 31.68], [6.87, 10.08, 32.01], [4.91, 5.26, 34.08], [6.83, 2.79, 34.16], [6.82, 6.88, 34.57], [4.91, 10.61, 34.64], [4.91, 1.89, 35.72], [4.91, 4.43, 36.59], [6.88, 6.32, 37.1], [6.87, 9.78, 36.26], [6.93, 1.07, 37.28], [4.91, 8.05, 37.7], [3.14, 5.48, 58.05], [6.52, 5.65, 58.09], [1.26, 4.07, 57.83], [4.96, 4.44, 57.75], [6.38, 2.89, 57.51], [3.34, 2.86, 57.53], [6.88, 6.98, 56.12], [2.92, 7.04, 56.05], [6.8, 1.69, 55.93], [3.06, 1.65, 55.91], [1.02, 5.44, 56.06], [4.92, 8.21, 55.92], [4.93, 0.8, 55.91], [1.01, 2.29, 56.14], [4.92, 5.16, 55.94], [0.99, 8.55, 56.06], [6.57, 2.92, 54.41], [7.28, 0.05, 54.69], [2.56, 0.04, 54.68], [3.29, 2.91, 54.41], [4.95, 9.84, 54.37], [0.97, 4.37, 54.07], [4.91, 4.35, 54.06], [0.99, 9.7, 54.33], [3.29, 5.61, 53.82], [2.58, 8.4, 53.82], [7.25, 8.43, 53.8], [6.55, 5.61, 53.82], [2.96, 1.46, 52.3], [6.88, 1.47, 52.3], [2.96, 7.03, 52.3], [6.88, 7.03, 52.3], [4.92, 0.1, 52.3], [1.0, 2.83, 52.3], [1.0, 6.16, 52.29], [4.92, 7.9, 52.3], [1.0, 10.7, 52.3], [4.92, 3.35, 52.3], [2.61, 8.43, 50.75], [3.31, 5.63, 50.75], [6.53, 5.63, 50.75], [7.23, 8.42, 50.75], [1.0, 4.25, 50.43], [4.92, 9.81, 50.42], [1.0, 9.81, 50.43], [4.92, 4.25, 50.43], [7.23, 0.07, 50.11], [6.53, 2.86, 50.1], [3.31, 2.86, 50.1], [2.61, 0.06, 50.1], [6.88, 7.03, 48.55], [2.96, 7.03, 48.56], [6.88, 1.46, 48.55], [2.96, 1.47, 48.55], [1.0, 5.66, 48.56], [4.92, 8.39, 48.55], [4.92, 0.59, 48.55], [1.0, 2.33, 48.56], [4.92, 5.14, 48.55], [0.99, 8.91, 48.55], [6.53, 2.86, 47.01], [7.24, 0.07, 47.01], [2.61, 0.07, 47.01], [3.31, 2.86, 47.0], [4.92, 9.81, 46.68], [1.0, 4.25, 46.68], [4.92, 4.25, 46.68], [1.0, 9.81, 46.68], [3.31, 5.63, 46.36], [2.61, 8.43, 46.36], [7.23, 8.43, 46.36], [6.53, 5.63, 46.36], [2.96, 1.46, 44.81], [6.88, 1.47, 44.81], [2.96, 7.03, 44.81], [6.88, 7.03, 44.81], [4.92, 0.1, 44.81], [1.0, 2.83, 44.81], [1.0, 6.16, 44.81], [4.92, 7.9, 44.82], [1.0, 10.7, 44.81], [4.92, 3.35, 44.81], [2.59, 8.41, 43.32], [3.3, 5.59, 43.3], [6.54, 5.59, 43.3], [7.25, 8.41, 43.32], [0.99, 4.42, 43.06], [4.92, 9.8, 42.79], [1.0, 9.71, 42.83], [4.92, 4.34, 43.0], [7.26, 0.03, 42.5], [6.57, 2.87, 42.69], [3.28, 2.87, 42.69], [2.58, 0.03, 42.49], [6.93, 7.08, 40.98], [2.9, 7.08, 40.98], [6.79, 1.59, 41.2], [3.05, 1.59, 41.2], [1.0, 5.47, 41.07], [4.92, 8.19, 41.26], [4.92, 0.74, 41.16], [1.0, 2.12, 40.9], [4.92, 5.18, 41.11], [1.0, 8.57, 41.12], [6.43, 2.96, 39.73], [3.4, 2.96, 39.73], [1.02, 3.94, 39.32], [4.92, 4.3, 39.34], [3.1, 5.54, 39.03], [6.73, 5.55, 39.03]], "relaxed_positions_A": [[2.93, 2.21, 6.71], [0.99, 8.76, 7.22], [0.99, 0.07, 8.12], [0.97, 3.62, 7.59], [2.94, 5.41, 8.01], [2.95, 7.98, 8.82], [2.95, 10.5, 9.78], [0.98, 3.0, 10.07], [0.98, 7.21, 10.37], [2.94, 4.55, 10.45], [0.98, 10.96, 12.5], [2.94, 5.21, 12.83], [2.94, 1.67, 12.84], [0.98, 6.85, 12.87], [2.94, 8.85, 13.22], [0.98, 10.97, 15.09], [2.94, 1.84, 15.44], [0.98, 7.02, 15.46], [0.98, 3.49, 15.48], [2.94, 8.86, 15.81], [0.98, 4.77, 17.56], [2.94, 0.72, 17.68], [2.94, 6.06, 18.35], [0.98, 9.23, 19.2], [0.98, 0.73, 19.29], [0.98, 3.29, 19.68], [2.94, 4.76, 20.7], [2.94, 8.91, 21.01], [2.94, 0.43, 21.18], [0.98, 6.32, 21.52], [2.94, 3.59, 22.98], [0.98, 9.48, 23.32], [0.98, 1.0, 23.5], [0.98, 5.15, 23.8], [2.94, 6.63, 24.83], [2.94, 9.18, 25.22], [2.94, 0.69, 25.3], [0.98, 3.85, 26.15], [0.98, 9.19, 26.82], [2.94, 5.14, 26.94], [0.98, 1.05, 28.7], [2.94, 6.42, 29.03], [2.94, 2.89, 29.04], [0.98, 8.07, 29.07], [2.94, 10.07, 29.42], [0.98, 1.06, 31.28], [2.94, 3.06, 31.63], [0.98, 8.24, 31.66], [0.98, 4.71, 31.68], [2.94, 10.08, 32.01], [0.99, 5.5, 34.01], [2.98, 2.78, 34.15], [3.0, 6.9, 34.57], [0.98, 10.58, 34.55], [0.98, 1.88, 35.56], [0.98, 4.5, 36.43], [2.95, 6.31, 37.1], [2.94, 9.76, 36.24], [2.89, 1.06, 37.27], [0.99, 7.94, 37.74], [6.86, 2.21, 6.71], [4.91, 8.76, 7.22], [4.91, 0.07, 8.12], [4.9, 3.62, 7.59], [6.86, 5.41, 8.01], [6.87, 7.98, 8.82], [6.87, 10.5, 9.78], [4.9, 3.0, 10.07], [4.91, 7.21, 10.37], [6.87, 4.55, 10.45], [4.91, 10.96, 12.5], [6.87, 5.21, 12.83], [6.87, 1.67, 12.84], [4.91, 6.85, 12.87], [6.87, 8.85, 13.22], [4.91, 10.97, 15.09], [6.87, 1.84, 15.44], [4.91, 7.02, 15.46], [4.91, 3.49, 15.48], [6.87, 8.86, 15.81], [4.91, 4.77, 17.56], [6.87, 0.72, 17.68], [6.87, 6.06, 18.35], [4.91, 9.23, 19.2], [4.91, 0.73, 19.29], [4.91, 3.29, 19.68], [6.87, 4.76, 20.7], [6.87, 8.91, 21.01], [6.87, 0.43, 21.18], [4.91, 6.32, 21.52], [6.87, 3.59, 22.98], [4.91, 9.48, 23.32], [4.91, 1.0, 23.5], [4.91, 5.15, 23.8], [6.87, 6.63, 24.83], [6.87, 9.18, 25.22], [6.87, 0.69, 25.3], [4.91, 3.85, 26.15], [4.91, 9.19, 26.82], [6.87, 5.14, 26.94], [4.91, 1.05, 28.7], [6.87, 6.42, 29.03], [6.87, 2.89, 29.04], [4.91, 8.07, 29.07], [6.87, 10.07, 29.42], [4.91, 1.06, 31.28], [6.87, 3.06, 31.63], [4.91, 8.24, 31.66], [4.91, 4.71, 31.68], [6.87, 10.08, 32.01], [4.91, 5.3, 34.08], [6.83, 2.78, 34.15], [6.82, 6.91, 34.56], [4.91, 10.6, 34.62], [4.91, 1.88, 35.71], [4.91, 4.43, 36.57], [6.87, 6.31, 37.1], [6.87, 9.76, 36.24], [6.92, 1.06, 37.27], [4.91, 8.04, 37.67], [3.14, 5.48, 58.08], [6.51, 5.65, 58.12], [1.26, 4.07, 57.86], [4.95, 4.44, 57.78], [6.38, 2.89, 57.53], [3.34, 2.86, 57.56], [6.87, 6.99, 56.15], [2.92, 7.04, 56.08], [6.8, 1.69, 55.96], [3.05, 1.65, 55.94], [1.01, 5.44, 56.09], [4.91, 8.22, 55.95], [4.93, 0.81, 55.94], [1.01, 2.3, 56.17], [4.92, 5.16, 55.97], [0.99, 8.56, 56.08], [6.57, 2.93, 54.44], [7.28, 0.05, 54.72], [2.56, 0.04, 54.71], [3.29, 2.91, 54.44], [4.95, 9.84, 54.4], [0.97, 4.37, 54.09], [4.91, 4.36, 54.09], [0.98, 9.71, 54.36], [3.29, 5.61, 53.84], [2.58, 8.41, 53.85], [7.25, 8.43, 53.83], [6.55, 5.61, 53.84], [2.95, 1.47, 52.33], [6.88, 1.47, 52.33], [2.95, 7.03, 52.33], [6.88, 7.03, 52.33], [4.92, 0.1, 52.33], [0.99, 2.83, 52.32], [0.99, 6.16, 52.32], [4.92, 7.9, 52.33], [0.99, 10.71, 52.33], [4.92, 3.35, 52.32], [2.6, 8.43, 50.78], [3.31, 5.64, 50.78], [6.53, 5.63, 50.78], [7.23, 8.43, 50.77], [0.99, 4.25, 50.45], [4.92, 9.81, 50.45], [0.99, 9.81, 50.45], [4.92, 4.25, 50.45], [7.23, 0.07, 50.13], [6.53, 2.87, 50.13], [3.3, 2.87, 50.13], [2.61, 0.07, 50.13], [6.88, 7.03, 48.58], [2.95, 7.03, 48.58], [6.88, 1.47, 48.58], [2.95, 1.47, 48.58], [0.99, 5.67, 48.58], [4.92, 8.39, 48.58], [4.92, 0.6, 48.58], [0.99, 2.34, 48.59], [4.92, 5.14, 48.58], [0.99, 8.92, 48.58], [6.53, 2.87, 47.03], [7.23, 0.07, 47.03], [2.6, 0.07, 47.04], [3.3, 2.86, 47.03], [4.92, 9.81, 46.71], [0.99, 4.25, 46.71], [4.92, 4.25, 46.71], [0.99, 9.81, 46.71], [3.3, 5.63, 46.39], [2.6, 8.43, 46.39], [7.23, 8.43, 46.39], [6.53, 5.63, 46.39], [2.95, 1.47, 44.84], [6.88, 1.47, 44.84], [2.95, 7.03, 44.84], [6.88, 7.03, 44.84], [4.92, 0.1, 44.84], [0.99, 2.83, 44.84], [0.99, 6.16, 44.84], [4.92, 7.9, 44.85], [0.99, 10.71, 44.84], [4.92, 3.35, 44.84], [2.6, 8.43, 43.34], [3.3, 5.61, 43.31], [6.53, 5.61, 43.31], [7.24, 8.43, 43.33], [0.99, 4.39, 43.07], [4.92, 9.81, 42.83], [0.99, 9.72, 42.86], [4.92, 4.35, 43.04], [7.26, 0.04, 42.52], [6.57, 2.89, 42.72], [3.27, 2.89, 42.72], [2.58, 0.04, 42.52], [6.93, 7.08, 41.04], [2.91, 7.08, 41.05], [6.79, 1.61, 41.23], [3.04, 1.61, 41.23], [0.99, 5.47, 41.09], [4.92, 8.19, 41.27], [4.92, 0.76, 41.21], [0.99, 2.17, 40.95], [4.91, 5.17, 41.13], [0.99, 8.57, 41.15], [6.43, 2.96, 39.74], [3.41, 2.96, 39.74], [1.0, 3.97, 39.34], [4.92, 4.3, 39.36], [3.11, 5.55, 39.04], [6.72, 5.55, 39.04]], "largest_force_eV_per_A": 0.057}, "notes_on_the_results": {"known_limit": "Our DFT code often warns that a k-mesh, which is shifted off Γ, lacks the crystal's symmetry. For 107 bulk crystals with that warning, the HSE06 gaps were within 0.1 eV of VASP's. Its effect on the slabs is untested. Bi₂In₄S₉'s gap here, which adds spin–orbit shifts from r²SCAN in VASP to HSE06's edges at a set of k-points, is probably wider than HSE06's own. ", "warnings": ["In the slab of La₂Zr₂O₇, the elements' potentials have shifted from the bulk's by amounts that differ by 0.41 eV, and their mean places its edges.", "La₂Zr₂O₇'s bare levels, and so the dipole, are those of its partly filled plane, and may be far from a real surface's. So may the line-up, where the crystals hardly bond."]}, "run_times": ["structure search with the learned potential PET-MAD and D3 (230 atoms): 753 s on 16 vCPUs (AMD EPYC).", "r²SCAN+rVV10 potentials and edges of a bulk crystal in our DFT code, 2 runs (22 to 30 atoms): 9 to 28 s each on 16 vCPUs (AMD EPYC).", "HSE06 band edges of a bulk crystal in our DFT code, 2 runs (22 to 30 atoms): 12 to 13 s each on 60 vCPUs (AMD EPYC).", "r²SCAN+rVV10 relaxation of a slab in our DFT code, 7 runs (110 to 230 atoms): 94 to 2,135 s each on 16 vCPUs (AMD EPYC, Intel Xeon).", "r²SCAN+rVV10 single point of a slab in our DFT code, 3 runs (230 atoms): 215 to 266 s each on 60 vCPUs (Intel Xeon).", "r²SCAN+rVV10 single point of a slab in our DFT code, 4 runs (110 to 120 atoms): 94 to 180 s each on 16 vCPUs (AMD EPYC, Intel Xeon)."]}